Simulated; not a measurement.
{"property": "wetting of a surface by a metal: the energies of its first pseudomorphic layers", "metal": "Zn", "substrate": "Au(100)", "series": ["Whole layers on Au(100), by the metal", "Whole layers of Zn, by the substrate"], "slab": "The slab was cut from the bulk crystal, and its lowest 2 atoms are held. Its cell has 9 atoms.", "method": "Plane-wave PAW DFT, with a dipole correction, a 17×17 k-mesh and 0.15 eV of Gaussian smearing, from which the energies are extrapolated to none. r²SCAN+rVV10 (cutoff 450 eV) chose the structures. PBEsol (420 eV), rev-vdW-DF2 (420 eV) and RPBE (420 eV) relaxed those again wherever they give a value, with no wider search. Each of these has its own lattice constant. In the DFT code each final energy had a search for lower electronic states with collinear spins, which doesn't try every magnetic order. There is no spin–orbit, zero-point or thermal term, and no vibrations were calculated. The free atom is in each method's lowest state, which needn't be the real atom's.", "search": "Each layer has one atom in the face's smallest cell. It was relaxed from each deep hollow of the best stack so far. Each method then relaxed the best again from a shifted start with no symmetry, while the other places may be saddles. The buried layer began as the first, with its atom and the substrate's top one swapped. The face's smallest cell allows nothing with a longer period, such as a slightly denser or looser layer, a dislocation, a ripple, or an alloy or antiferromagnetic order within a layer, any of which could lie lower. The clean face is unreconstructed too, which favours wetting where the real one reconstructs.", "definitions": "A layer's energy is the best stack's with it less the best without it, for each atom, over the unstrained bulk metal. If the first is negative, a whole layer is lower than large islands on this bare surface, so the metal wets it in equilibrium. If it's positive, this pseudomorphic layer alone doesn't wet.", "known_errors": "This method missed our own mark against measurements. In r²SCAN+rVV10 the first layer's sign gave the observed growth in 29 of 35 pairs, and wrongly said 'wets' in 1 and 'does not wet' in 5, while guessing that metals alone are wetted gets 29. Most of the latter misses are cobalt's. Real growth needn't be in equilibrium, and no nitride or carbide was among those pairs. On twelve of their own faces, metals' layers, which should be zero, were within 0.04 eV of it (about 1% of their cohesive energies). The smallest cell can hold a layer that isn't stable. Growing a stack layer by layer can miss a lower one. ", "layers'_energies_over_the_bulk_metal_eV": {"layer 1": {"r²SCAN+rVV10": -0.14, "PBEsol": -0.16, "rev-vdW-DF2": -0.17, "RPBE": -0.09}, "layer 2": {"r²SCAN+rVV10": -0.05, "PBEsol": -0.05, "rev-vdW-DF2": -0.04, "RPBE": -0.04}, "layer 3": {"r²SCAN+rVV10": 0.05, "PBEsol": 0.04, "rev-vdW-DF2": 0.02, "RPBE": 0.02}}, "agreement_on_the_sign": {"layer 1": "all 4 methods agree", "layer 2": "too close to tell, as a value is within 0.04 eV of zero", "layer 3": "too close to tell, as a value is within 0.04 eV of zero"}, "first_layer's_change_of_the_surface_energy_J_per_m2": {"r²SCAN+rVV10": -0.28, "PBEsol": -0.3, "rev-vdW-DF2": -0.32, "RPBE": -0.17}, "first_layer's_binding_against_free_atoms_eV": {"r²SCAN+rVV10": 1.83, "PBEsol": 1.74, "rev-vdW-DF2": 1.28, "RPBE": 0.83}, "first_layer_buried_under_the_substrate's_top_layer_over_lying_on_it_eV": {"r²SCAN+rVV10": -0.5, "PBEsol": -0.49, "rev-vdW-DF2": -0.42, "RPBE": -0.49}, "free_atom's_unpaired_electrons": {"r²SCAN+rVV10": 0.0, "PBEsol": 0.0, "rev-vdW-DF2": 0.0, "RPBE": 0.0}, "bulk_metal_cohesive_energy_eV": {"r²SCAN+rVV10": 1.69, "PBEsol": 1.58, "rev-vdW-DF2": 1.1, "RPBE": 0.74}, "in_r²SCAN+rVV10": {"surface_cell_ang": [[2.9, 0.0], [0.0, 2.9]], "bulk_metal": "hcp, with a = 2.594 Å and c = 4.880 Å", "principal_strains_of_the_layers_percent": {"against bcc (100) at the same volume per atom": [-5.0, -5.0]}, "clean_slab": {"work_function_eV": 5.17}, "with 1 layer": {"neighbours_beneath_from_the_first_layer_up": ["4 Au at 2.67 Å, and straight above Au at a depth of 3.81 Å"], "bader_charges_from_the_first_layer_up_e": [0.33], "Hirshfeld_moments_from_the_first_layer_up_muB": [0.0], "work_function_eV": 4.2, "atoms_ang": ["Au 0.000 0.000 2.000", "Au 1.450 1.450 4.050", "Au 0.000 0.000 6.100", "Au 1.450 1.450 8.155", "Au 0.000 0.000 10.208", "Au 1.450 1.450 12.264", "Au 0.000 0.000 14.315", "Au 1.450 1.450 16.370", "Au 0.000 0.000 18.474", "Zn 1.450 1.450 20.178"]}, "with 2 layers": {"neighbours_beneath_from_the_first_layer_up": ["4 Au at 2.70 Å, and straight above Au at a depth of 3.86 Å", "4 Zn at 2.59 Å, and straight above Au at a depth of 3.34 Å"], "bader_charges_from_the_first_layer_up_e": [0.3, 0.0], "Hirshfeld_moments_from_the_first_layer_up_muB": [0.0, 0.0], "work_function_eV": 3.99, "atoms_ang": ["Au 0.000 0.000 2.000", "Au 1.450 1.450 4.050", "Au 0.000 0.000 6.101", "Au 1.450 1.450 8.157", "Au 0.000 0.000 10.212", "Au 1.450 1.450 12.267", "Au 0.000 0.000 14.323", "Au 1.450 1.450 16.377", "Au 0.000 0.000 18.489", "Zn 1.450 1.450 20.241", "Zn 2.900 2.900 21.830"]}, "with 3 layers": {"neighbours_beneath_from_the_first_layer_up": ["4 Au at 2.71 Å, and straight above Au at a depth of 3.88 Å", "4 Zn at 2.67 Å, and straight above Au at a depth of 3.48 Å", "4 Zn at 2.63 Å, and straight above Zn at a depth of 3.36 Å"], "bader_charges_from_the_first_layer_up_e": [0.33, -0.03, 0.02], "Hirshfeld_moments_from_the_first_layer_up_muB": [0.0, 0.0, 0.0], "work_function_eV": 4.15, "atoms_ang": ["Au 0.000 0.000 2.000", "Au 1.450 1.450 4.050", "Au 0.001 0.001 6.099", "Au 1.451 1.451 8.152", "Au 0.002 0.002 10.205", "Au 1.452 1.452 12.259", "Au 0.002 0.002 14.312", "Au 1.452 1.452 16.369", "Au 0.002 0.002 18.483", "Zn 1.452 1.452 20.251", "Zn 2.902 2.902 21.961", "Zn 4.352 4.352 23.608"]}, "with the buried layer": {"top_atoms_ang": ["Au 0.000 0.000 14.325", "Au 1.450 1.450 16.443", "Zn 0.000 0.000 18.212", "Au 1.450 1.450 19.924"]}}, "run_times": ["r²SCAN+rVV10 relaxation of a bulk metal in the DFT code, 2 runs (1 to 2 atoms): 8 to 10 s each on 8 vCPUs (AMD EPYC).", "r²SCAN+rVV10 relaxation of a clean slab (9 atoms): 78 s on 16 vCPUs (AMD EPYC).", "r²SCAN+rVV10 relaxation of whole layers, with the search for lower states, in the DFT code, 4 runs (10 to 12 atoms): 116 to 255 s each on 8 vCPUs (AMD EPYC).", "r²SCAN+rVV10 relaxation of whole layers from a shifted start, with no symmetry, in the DFT code, 8 runs (10 to 12 atoms): 78 to 177 s each on 8 vCPUs (AMD EPYC, Intel Xeon).", "PBEsol relaxation of a bulk metal in the DFT code, 2 runs (1 to 2 atoms): 7 to 8 s each on 8 vCPUs (AMD EPYC).", "PBEsol relaxation of a clean slab (9 atoms): 11 s on 16 vCPUs (AMD EPYC).", "PBEsol relaxation of whole layers, with the search for lower states, in the DFT code, 4 runs (10 to 12 atoms): 57 to 228 s each on 8 vCPUs (AMD EPYC).", "PBEsol relaxation of whole layers from a shifted start, with no symmetry, in the DFT code, 4 runs (10 to 12 atoms): 63 to 127 s each on 8 vCPUs (AMD EPYC).", "rev-vdW-DF2 relaxation of a bulk metal in the DFT code, 2 runs (1 to 2 atoms): 7 to 12 s each on 8 vCPUs (AMD EPYC).", "rev-vdW-DF2 relaxation of a clean slab (9 atoms): 9 s on 16 vCPUs (AMD EPYC).", "rev-vdW-DF2 relaxation of whole layers, with the search for lower states, in the DFT code, 4 runs (10 to 12 atoms): 57 to 165 s each on 8 vCPUs (AMD EPYC).", "rev-vdW-DF2 relaxation of whole layers from a shifted start, with no symmetry, in the DFT code, 4 runs (10 to 12 atoms): 69 to 98 s each on 8 vCPUs (AMD EPYC, Intel Xeon).", "RPBE relaxation of a bulk metal in the DFT code, 2 runs (1 to 2 atoms): 7 to 8 s each on 8 vCPUs (AMD EPYC).", "RPBE relaxation of a clean slab (9 atoms): 8 s on 16 vCPUs (AMD EPYC).", "RPBE relaxation of whole layers, with the search for lower states, in the DFT code, 4 runs (10 to 12 atoms): 55 to 122 s each on 8 vCPUs (AMD EPYC).", "RPBE relaxation of whole layers from a shifted start, with no symmetry, in the DFT code, 4 runs (10 to 12 atoms): 68 to 87 s each on 8 vCPUs (AMD EPYC).", "r²SCAN+rVV10 single point of a clean slab, with the search for lower states, in the DFT code (9 atoms): 63 s on 16 vCPUs (AMD EPYC).", "r²SCAN+rVV10 states of a free atom in the DFT code (1 atoms): 23 s on 8 vCPUs (AMD EPYC).", "PBEsol single point of a clean slab, with the search for lower states, in the DFT code (9 atoms): 38 s on 16 vCPUs (AMD EPYC).", "PBEsol states of a free atom in the DFT code (1 atoms): 11 s on 8 vCPUs (AMD EPYC).", "rev-vdW-DF2 single point of a clean slab, with the search for lower states, in the DFT code (9 atoms): 39 s on 16 vCPUs (AMD EPYC).", "rev-vdW-DF2 states of a free atom in the DFT code (1 atoms): 14 s on 8 vCPUs (AMD EPYC).", "RPBE single point of a clean slab, with the search for lower states, in the DFT code (9 atoms): 40 s on 16 vCPUs (AMD EPYC).", "RPBE states of a free atom in the DFT code (1 atoms): 7 s on 8 vCPUs (AMD EPYC)."]}